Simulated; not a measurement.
{"material": "I4/mmm TiH₂(112) on F-43m SiGe(110)", "family": "metals on semiconductors and insulators", "design": {"substrate": "SiGe", "film": "TiH2", "fit": 1}, "method": "One abrupt interface between two stoichiometric slabs in vacuum, at 0 K, with the film strained to the substrate. Indices are on the axes of each space group's standard setting. Each crystal was relaxed beforehand in r²SCAN+rVV10 in VASP. The learned potential PET-MAD ranked its faces and endings, and with D3 chose the arrangement, and but for magnetic metals and some other magnets set the film's thinning and inner displacements and each slab's far face, which DFT holds as they are. r²SCAN+rVV10 in our DFT code (PAW, 480 eV, dipole correction) relaxed up to 6 Å on each side of the interface, and the same atoms of each slab alone, for up to three pairs of endings. The values are those of the pair with the highest work of separation less the cost of its two cuts, which is the potential's less what the bare slabs gain in DFT. Band edges are those of the unstrained bulk crystals in HSE06, plus any spin–orbit shift from r²SCAN in VASP, lined up by the atoms' potentials in each slab's middle, and followed to the interface along any field there.", "check_against_measurements": {"summary": "The barriers were compared with published measurements on 249 pairs, whatever face was measured and with a pair's two barriers related by its measured gap, and were 0.45 eV off for electrons and 0.53 for holes (root mean square), with the largest misses on wide gaps. Their differences between two substrates under one metal beat predicting none, though for electrons only narrowly without the gaps of over 5 eV, but those between two metals on one substrate didn't: they were 0.44 eV off against 0.38, though 70% of those measured at 0.2 eV or more had the right sign. The works were compared with those of 62 pairs, mostly from liquid drops on ceramics or glass and then raised by 28% (the median by which the solid metals' calculated surface energies exceed their liquids' measured surface tensions), and were 0.76 J/m² too high on average, most of all on nitrides, SiC and diamond, and their differences were worse than predicting none (1.04 against 0.54 J/m²). The dipole is unchecked. Where two metals' barriers were calculated to differ by 0.65 eV or more, the measured difference was typically a third of that, so a ranking of metals is the calculation's, and may not hold in real contacts. The 25 electron barriers that were calculated at 0.6 eV or less, with 1.5 eV or more for holes, were 0.5 eV too low on average. About a fifth of the library was added after this comparison: most of its magnets, ordered alloys and semimetals, every crystal of over 24 atoms, and those with Pr, Nd or a noble gas. Eleven electron barriers with those metals, seven of them Cr's, were then 0.77 eV off, or 0.43 without Cr on BN, which was 2.2 eV too low. Three more were stopped unfinished.", "properties": {"electron barrier": {"bar": "missed, with an error in a change of substrate of 0.63 eV, against a bar of 0.40 and 1.31 for predicting no change", "least_change_taken_as_resolved": "0.65 eV"}, "hole barrier": {"bar": "missed, with an error in a change of substrate of 0.80 eV, against a bar of 0.40 and 1.71 for predicting no change", "least_change_taken_as_resolved": "0.8 eV"}}, "failed": {"a barrier's change between two metals on one substrate": "an error of 0.44 eV, against a bar of 0.40 and 0.38 for predicting no change", "work of separation": "an error in a change of 1.04 J/m², against a bar of 0.45 and 0.54 for predicting no change"}}, "known_limit": "Against measurements of liquid metals on crystals with a gap, this method's works of separation did worse than predicting no change. They are those of ideal, clean faces, and can be many times the measured ones, above all on diamond, SiC and nitrides. Our DFT code often warns that a k-mesh, which is shifted off Γ, lacks the crystal's symmetry. For 107 bulk crystals with that warning, the HSE06 gaps were within 0.1 eV of VASP's. Its effect on the slabs is untested.", "warnings": ["Nothing tests how far the two crystals would react in time, or whether this interface could be grown. Other faces, endings or oxygen contents can give very different values."], "caution": "Some of these results are doubtful; see the notes after them.", "substrate": {"formula": "SiGe", "space_group": "F-43m", "lattice_lengths_A": [5.53, 5.53, 5.53], "face": "(110)", "cells_in_the_ending": 1, "outer_planes_before_relaxing": "SiGe, SiGe at 2.0 Å", "on_the_relaxed_bare_face": "each element's outermost atom lies at a depth of 0.0 Å for Ge and 0.8 Å for Si", "hse06_gap_eV": 1.01, "r2scan_rvv10_gap_without_spin_orbit_coupling_eV": 0.72, "spin_orbit_coupling_included": true, "bare_ionisation_energy_eV": 5.18, "bare_electron_affinity_eV": 4.17}, "film": {"formula": "TiH2", "space_group": "I4/mmm", "lattice_lengths_A": [3.194, 3.194, 4.168], "face": "(112)", "cells_in_the_ending": 1, "outer_planes_before_relaxing": "TiH₂, TiH₂ at 1.5 Å", "on_the_relaxed_bare_face": "each element's outermost atom lies at a depth of 0.0 Å for H and 0.4 Å for Ti", "note": "The lattice lengths are the unstrained crystal's, and the bare levels the strained film's.", "bare_work_function_eV": 3.27}, "fit": "3 cells of TiH₂(112) on 2 of SiGe(110), with [1-31] along [001], in 43.3 Å² and 115 atoms; the film is strained by +3.9% and +0.0% in the plane and −2.7% along its normal", "values": {"electron_barrier_eV": 0.95, "hole_barrier_eV": 0.06, "work_of_separation_J_per_m2": 1.77, "shortest_distance_across_A": 2.48, "interface_dipole_eV": -1.85}, "standard_errors": {"electron_barrier_eV": 0.2, "hole_barrier_eV": 0.2, "interface_dipole_eV": 0.2}, "definitions": {"electron_barrier_eV": "The substrate's conduction edge less the Fermi level.", "hole_barrier_eV": "The Fermi level less the substrate's valence edge.", "work_of_separation_J_per_m2": "The energy to part the interface into two relaxed slabs, with the film still strained.", "shortest_distance_across_A": "The shortest distance between an atom of the substrate and one of the film.", "interface_dipole_eV": "How far joining raises the film's levels against the substrate's, from where a common vacuum level puts them.", "standard_errors": "Rough allowances for tied endings, a field in a slab, charge in r²SCAN's bands or a semimetal's gap on the k-mesh. They aren't statistical, and leave out the method's own error."}, "search": ["the learned potential PET-MAD, with D3's dispersion, relaxed 32 placings, and has a work of separation of 1.84 J/m² for this one", "SiGe ends, before relaxing and in one cell of its face, in SiGe, SiGe at 2.0 Å", "TiH₂ ends, before relaxing and in one cell of its face, in TiH₂, TiH₂ at 1.5 Å", "the far face of SiGe, away from the interface, is capped with hydrogen, which the count of atoms includes"], "other_endings": [], "bonding": "shortest distance across 2.48 Å (Ti–Si, the film's atom first); contacts within 1.17 times their covalent radii and 0.7 Å of both atoms' shortest: Ti–Si 4.6 per nm² at 2.48–2.64 Å, Ti–Ge 4.6 per nm² at 2.59–2.64 Å", "structure": {"cell_A": [[0.0, 5.53, 0.0], [-7.821, 0.0, 0.0], [0.0, 0.0, 48.0]], "symbols": "Ge Si Ge Si Ge Si Ge Si Ge Si Ge Si Ge Si Ge Si Ge Si Ge Si Ge Si Ge Si H H Ge Si Ge Si Ge Si Ge Si Ge Si Ge Si Ge Si Ge Si Ge Si Ge Si Ge Si Ge Si H H Ti H H Ti H H Ti H H Ti H H Ti H H Ti H H Ti H H Ti H H Ti H H Ti H H Ti H H Ti H H Ti H H Ti H H Ti H H Ti H H Ti H H Ti H H Ti H H Ti H H Ti H H", "substrate_atoms": 52, "positions_from_the_learned_potential_A": [[-1.95, 2.75, 8.2], [-7.81, 1.4, 8.18], [-3.9, 0.0, 10.12], [-1.95, 4.15, 10.12], [-1.95, 2.77, 12.07], [-3.91, 1.38, 12.07], [-3.91, 0.0, 14.03], [-1.96, 4.15, 14.03], [-1.96, 2.77, 15.98], [-3.91, 1.38, 15.98], [-3.91, 5.53, 17.94], [-1.96, 4.15, 17.94], [-1.96, 2.77, 19.89], [-3.91, 1.38, 19.89], [-3.91, 0.0, 21.85], [-1.96, 4.15, 21.85], [-1.96, 2.77, 23.8], [-3.91, 1.38, 23.8], [-3.92, 0.0, 25.77], [-1.96, 4.15, 25.75], [-1.97, 2.79, 27.71], [-3.91, 1.38, 27.74], [-3.86, 0.07, 29.72], [-1.98, 4.08, 29.72], [-1.95, 3.64, 6.94], [-7.81, 0.52, 6.97], [-5.86, 2.75, 8.2], [-3.9, 1.4, 8.18], [-7.81, 0.0, 10.12], [-5.86, 4.15, 10.12], [-5.86, 2.77, 12.07], [-7.82, 1.38, 12.07], [0.0, 0.0, 14.03], [-5.87, 4.15, 14.03], [-5.87, 2.77, 15.98], [0.0, 1.38, 15.98], [0.0, 5.53, 17.94], [-5.87, 4.15, 17.94], [-5.87, 2.77, 19.89], [0.0, 1.38, 19.89], [0.0, 0.0, 21.85], [-5.87, 4.15, 21.85], [-5.87, 2.77, 23.8], [0.0, 1.38, 23.8], [-0.0, 0.01, 25.76], [-5.87, 4.14, 25.76], [-5.87, 2.73, 27.71], [-0.03, 1.38, 27.72], [-0.04, 0.03, 29.68], [-5.9, 4.19, 29.59], [-5.86, 3.64, 6.94], [-3.9, 0.52, 6.97], [-2.57, 2.89, 40.64], [-3.26, 4.67, 41.06], [-1.87, 1.11, 41.05], [-2.57, 0.13, 39.53], [-0.68, 0.04, 39.37], [-1.85, 3.9, 39.37], [-2.56, 2.89, 37.94], [-3.22, 4.71, 37.97], [-1.89, 1.06, 37.97], [-2.51, 0.09, 36.46], [-0.58, 0.06, 36.47], [-1.84, 3.81, 36.46], [-2.49, 2.83, 34.98], [-3.17, 4.63, 34.97], [-1.81, 1.02, 34.97], [-2.5, 0.06, 33.47], [-0.59, 5.5, 33.56], [-1.78, 3.77, 33.48], [-2.44, 2.82, 32.04], [-3.16, 4.56, 32.07], [-1.8, 0.98, 31.95], [-5.17, 4.74, 40.64], [-5.87, 0.99, 41.06], [-4.48, 2.95, 41.05], [-5.18, 1.97, 39.53], [-3.28, 1.88, 39.37], [-4.46, 0.22, 39.37], [-5.17, 4.73, 37.94], [-5.82, 1.02, 37.97], [-4.5, 2.9, 37.97], [-5.12, 1.93, 36.46], [-3.19, 1.9, 36.47], [-4.44, 0.12, 36.46], [-5.1, 4.68, 34.97], [-5.76, 0.97, 34.95], [-4.43, 2.86, 34.95], [-5.07, 1.92, 33.4], [-3.17, 1.85, 33.48], [-4.42, 0.12, 33.46], [-5.09, 4.68, 31.92], [-5.82, 0.97, 31.92], [-4.38, 2.86, 31.89], [-7.78, 1.05, 40.64], [-0.66, 2.83, 41.06], [-7.09, 4.8, 41.05], [-7.78, 3.82, 39.53], [-5.89, 3.73, 39.37], [-7.07, 2.06, 39.37], [-7.77, 1.04, 37.94], [-0.61, 2.86, 37.97], [-7.1, 4.74, 37.97], [-7.73, 3.77, 36.46], [-5.79, 3.74, 36.47], [-7.05, 1.96, 36.46], [-7.69, 0.99, 34.99], [-0.56, 2.79, 34.98], [-7.02, 4.71, 34.97], [-7.67, 3.73, 33.46], [-5.74, 3.71, 33.44], [-6.97, 1.97, 33.53], [-7.73, 0.94, 32.19], [-0.51, 2.76, 31.93], [-7.02, 4.72, 32.05]], "relaxed_positions_A": [[-1.95, 2.75, 8.2], [-7.81, 1.4, 8.18], [-3.9, 0.0, 10.12], [-1.95, 4.15, 10.12], [-1.95, 2.77, 12.07], [-3.91, 1.38, 12.07], [-3.91, 0.0, 14.03], [-1.96, 4.15, 14.03], [-1.96, 2.77, 15.98], [-3.91, 1.38, 15.98], [-3.91, 5.53, 17.94], [-1.96, 4.15, 17.94], [-1.96, 2.77, 19.89], [-3.91, 1.38, 19.89], [-3.91, 0.0, 21.85], [-1.96, 4.15, 21.85], [-1.96, 2.77, 23.8], [-3.91, 1.38, 23.8], [-3.92, -0.01, 25.75], [-1.97, 4.13, 25.77], [-1.99, 2.77, 27.75], [-3.93, 1.36, 27.72], [-3.88, 0.03, 29.71], [-1.97, 4.05, 29.79], [-1.95, 3.64, 6.94], [-7.81, 0.52, 6.97], [-5.86, 2.75, 8.2], [-3.9, 1.4, 8.18], [-7.81, 0.0, 10.12], [-5.86, 4.15, 10.12], [-5.86, 2.77, 12.07], [-7.82, 1.38, 12.07], [0.0, 0.0, 14.03], [-5.87, 4.15, 14.03], [-5.87, 2.77, 15.98], [0.0, 1.38, 15.98], [0.0, 5.53, 17.94], [-5.87, 4.15, 17.94], [-5.87, 2.77, 19.89], [0.0, 1.38, 19.89], [0.0, 0.0, 21.85], [-5.87, 4.15, 21.85], [-5.87, 2.77, 23.8], [0.0, 1.38, 23.8], [-0.02, -0.0, 25.76], [-5.88, 4.15, 25.75], [-5.88, 2.72, 27.67], [-0.04, 1.36, 27.72], [-0.05, 0.03, 29.71], [-5.98, 4.07, 29.62], [-5.86, 3.64, 6.94], [-3.9, 0.52, 6.97], [-2.55, 2.9, 40.7], [-3.24, 4.68, 41.11], [-1.85, 1.12, 41.11], [-2.55, 0.14, 39.59], [-0.65, 0.05, 39.43], [-1.83, 3.91, 39.42], [-2.54, 2.89, 37.99], [-3.2, 4.72, 38.02], [-1.87, 1.06, 38.02], [-2.49, 0.09, 36.52], [-0.56, 0.06, 36.52], [-1.82, 3.81, 36.52], [-2.48, 2.84, 35.03], [-3.15, 4.66, 35.0], [-1.81, 1.02, 35.02], [-2.48, 0.07, 33.47], [-0.56, 5.55, 33.56], [-1.75, 3.82, 33.55], [-2.39, 2.87, 32.12], [-3.13, 4.6, 32.05], [-1.78, 1.02, 31.95], [-5.15, 4.74, 40.7], [-5.85, 0.99, 41.11], [-4.46, 2.96, 41.11], [-5.16, 1.98, 39.59], [-3.26, 1.89, 39.43], [-4.44, 0.22, 39.42], [-5.15, 4.74, 37.99], [-5.8, 1.03, 38.02], [-4.48, 2.91, 38.02], [-5.1, 1.94, 36.52], [-3.17, 1.91, 36.52], [-4.42, 0.13, 36.52], [-5.08, 4.69, 35.02], [-5.73, 0.99, 34.99], [-4.42, 2.87, 34.99], [-5.07, 1.93, 33.41], [-3.17, 1.86, 33.5], [-4.41, 0.12, 33.47], [-5.07, 4.7, 31.84], [-5.79, 1.0, 31.91], [-4.34, 2.87, 31.89], [-7.76, 1.06, 40.7], [-0.64, 2.84, 41.11], [-7.07, 4.81, 41.11], [-7.76, 3.82, 39.59], [-5.87, 3.73, 39.43], [-7.05, 2.07, 39.42], [-7.75, 1.05, 37.99], [-0.59, 2.87, 38.02], [-7.08, 4.75, 38.02], [-7.71, 3.78, 36.52], [-5.77, 3.75, 36.52], [-7.03, 1.97, 36.52], [-7.68, 1.01, 35.04], [-0.53, 2.83, 35.02], [-7.01, 4.72, 35.01], [-7.65, 3.77, 33.46], [-5.71, 3.74, 33.45], [-6.96, 1.99, 33.54], [-7.7, 0.99, 32.17], [-0.49, 2.82, 31.94], [-7.01, 4.75, 32.03]], "largest_force_eV_per_A": 0.029}, "notes_on_the_results": {"warnings": ["Alone, the slab of SiGe has states deep in its gap, as a face that isn't fully reconstructed does. Its bare levels, the dipole and the work may therefore be far from a real surface's, and so may the line-up where the crystals hardly bond.", "The Fermi level has reached r²SCAN's own valence band, whose carriers hold it back, so the barriers are less sure. The edges are read just behind the relaxed atoms."]}, "run_times": ["structure search with the learned potential PET-MAD and D3 (115 atoms): 300 s on 16 vCPUs (AMD EPYC).", "r²SCAN+rVV10 potentials and edges of a bulk crystal in our DFT code (2 atoms): 3 s on 16 vCPUs (AMD EPYC).", "HSE06 band edges of a bulk crystal in our DFT code (2 atoms): 4 s on 16 vCPUs (AMD EPYC).", "r²SCAN+rVV10 relaxation of a slab in our DFT code, 3 runs (52 to 115 atoms): 39 to 143 s each on 16 vCPUs (AMD EPYC, Intel Xeon).", "r²SCAN+rVV10 single point of a slab in our DFT code, 3 runs (52 to 115 atoms): 27 to 144 s each on 16 vCPUs (Intel Xeon)."]}